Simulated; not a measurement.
{"formula": "RaN", "space_group": "C2/m", "property": "altermagnetism and spin splitting", "method": {"name": "r²SCAN+rVV10", "program": "dft", "known_error": "Its classing of a given order agreed with a second analysis for all 137 antiferromagnets in our tests, so it is as sure as the calculated order and structure."}, "notes": ["The values leave out spin–orbit coupling.", "The remaining notes are on the crystal's structure and ground state.", "Nearly all the compounds of Ra from which the hull is built are copies of like elements' compounds, so a missing competing phase is likelier than usual.", "r²SCAN+rVV10 can choose the wrong magnetic order, or give one to a crystal that really has none."], "caution": "The crystal's structure or ground state is in some doubt; see the notes after the results.", "values": {"is_altermagnet": false, "largest_spin_moment_within_a_sphere_μB": 0.24}, "structure": {"cell": {"a": 14.689, "b": 4.058, "c": 7.072, "beta": 91.83}, "sites": [["Ra", "4i", 0.141, 0, 0.4053], ["Ra", "4i", 0.3565, 0, 0.094], ["N", "4i", 0.0162, 0, 0.0814], ["N", "4i", 0.2632, 0, 0.7496]], "relaxed_in": "r²SCAN+rVV10", "starting_structure": "a guess, made by putting other elements into another crystal's structure, with its cell estimated from like compounds, by learned potentials and a fit to DFT's volumes"}, "ground_state": {"method": "r²SCAN+rVV10", "program": "dft", "energy_above_hull_meV_per_atom": 27, "magnetic_order": "antiferromagnetic"}, "notes_on_the_results": {"notes": ["In the calculated order, spins are parallel out to 1.23 Å, and opposed in all of the N1–N1 pairs at 4.06 Å and in all at 4.24 Å. An element's sites are numbered as they come in the structure. The real crystal's pattern can be another.", "It isn't an altermagnet, since a translation takes one spin's atoms to the other's, which makes the two spins' bands the same at every k-point. None of the orders that were searched is one.", "The remaining notes are on the crystal's structure and ground state.", "Where a spin is spread over several atoms, as here, the gap in r²SCAN+rVV10 was typically about half of HSE06's in our tests."]}}